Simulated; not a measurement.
{"formula": "Y3Ru3Ge2Si", "space_group": "P-62m", "property": "plasma frequency and Fermi velocity", "method": {"name": "r²SCAN", "program": "The DFT code and BoltzTraP2 26.3.1", "known_error": "In our tests on 28 metals, its plasma frequencies missed the measured ones by 13% in the median and were mostly too high, most of all in the magnets Fe and FeSn, at 1.7 and 2.6 times the measured."}, "notes": ["BoltzTraP2 interpolated the bands from 294 irreducible k-points. The sums over the Fermi surface are at 300 K, without spin–orbit coupling. The plasma frequency is Drude's, unscreened. All electrons are taken to have one mean free path λ, which isn't calculated. Correlations that make electrons heavier are left out."], "caution": "Some of these results are doubtful; see the notes after them.", "structure": {"cell": {"a": 7.233, "c": 3.582}, "sites": [["Y", "3f", 0.3962, 0, 0], ["Ru", "3g", 0.7636, 0, 0.5], ["Ge", "2d", "1/3", "2/3", 0.5], ["Si", "1a", 0, 0, 0]], "relaxed_in": "r²SCAN", "starting_structure": "a guess, made by putting other elements into another crystal's structure, and relaxing or resizing it with learned potentials"}, "values": {"plasma_frequency_eV": 3.01, "rms_fermi_velocity_1e5_m_per_s": 4.85, "resistivity_times_mean_free_path_1e-16_ohm_m2": 27.2, "lowest_plasma_frequency_eV": 1.0, "highest_plasma_frequency_eV": 5.02, "resistivity_times_mean_free_path_along_best_axis_1e-16_ohm_m2": 9.94, "resistivity_times_mean_free_path_along_worst_axis_1e-16_ohm_m2": 206}, "ground_state": {"method": "r²SCAN", "program": "dft", "energy_above_hull_meV_per_atom": 15, "magnetic_order": "none"}, "notes_on_the_results": {"notes": ["The plasma frequency is 1.00 eV in the ab plane and 5.02 along c, with a root mean square of 3.01. On their own k-mesh, these sums have 0.27 states per eV and atom at the Fermi level.", "The resistivity times λ is 206 × 10⁻¹⁶ Ω m² in the ab plane and 9.94 along c, with a harmonic mean of 27.2.", "Its free electrons move almost only along one direction. Such a metal often opens a gap by a Peierls distortion, which needs a larger cell or less symmetry than the relaxation allows."]}, "run_times": {"this_property": ["r²SCAN single point with band energies, 2 runs (9 atoms, 396 k-points): 21 s (bands at 56 k-points) and 42 s (bands at 120 k-points) on 4 vCPUs (AMD EPYC).", "r²SCAN single point with band energies, 3 runs (9 atoms, 396 k-points): from 13 s (bands at 320 k-points) to 18 s (bands at 294 k-points) on 16 vCPUs (AMD EPYC), summing to 48 s.", "BoltzTraP2, band interpolation and Boltzmann transport, 3 runs (9 atoms): from 4 s (5 bands, 56 irreducible k-points) to 6 s (8 bands, 294 irreducible k-points) on 4 vCPUs (AMD EPYC), summing to 16 s.", "Together these used 18 vCPU-minutes."]}}